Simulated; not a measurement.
{"material": "Pna2₁ ZnSiN₂(010) on P2/c NiWO₄(120)", "family": "junctions of semiconductors and insulators", "design": {"substrate": "NiWO4", "film": "ZnSiN2", "fit": 1}, "method": "One abrupt interface between two stoichiometric slabs in vacuum, at 0 K, with the film strained to the substrate. Indices are on the axes of each space group's standard setting. Each crystal was relaxed beforehand in r²SCAN+rVV10 in VASP. The learned potential PET-MAD ranked its faces and endings, and with D3 chose the arrangement, and but for magnetic metals and some other magnets set the film's thinning and inner displacements and each slab's far face, which DFT holds as they are. r²SCAN+rVV10 in our DFT code (PAW, 480 eV, dipole correction) relaxed up to 6 Å on each side of the interface, and the same atoms of each slab alone, for up to three pairs of endings. The values are those of the pair with the highest work of separation less the cost of its two cuts, which is the potential's less what the bare slabs gain in DFT. Band edges are those of the unstrained bulk crystals in HSE06, plus any spin–orbit shift from r²SCAN in VASP, lined up by the atoms' potentials in each slab's middle, and followed to the interface along any field there.", "check_against_measurements": {"summary": "The valence offsets were compared with published measurements on 103 pairs, whatever face was measured, and the conduction offsets on 40, many of them derived from measured gaps. They were 0.91 and 0.93 eV off (root mean square). Half of the valence offsets were within 0.38 eV, but 19 missed by over 1 eV, and the worst by 3.9 eV. Sorted afterwards, those with a face that is said to be made neutral by a partly filled plane, or with a warning of a field, did no better than predicting no change, and those with a gap of over 6 eV were about 1.2 eV off. The work and the dipole are unchecked. About a fifth of the library was added after this comparison: most of its magnets, ordered alloys and semimetals, every crystal of over 24 atoms, and those with Pr, Nd or a noble gas.", "properties": {"valence offset": {"bar": "missed, with a mean error in a change of 0.92 eV, against a bar of 0.35 and 1.76 for predicting no change", "least_change_taken_as_resolved": "0.95 eV"}, "conduction offset": {"bar": "missed, with a mean error in a change of 0.70 eV, against a bar of 0.35 and 1.42 for predicting no change", "least_change_taken_as_resolved": "0.95 eV"}}}, "warnings": ["HSE06 can miss a magnet's gap by over 1 eV. It makes those of iron(III)'s and chromium(III)'s oxides too wide, and those of manganese(II)'s compounds too narrow.", "Nothing tests how far the two crystals would react in time, or whether this interface could be grown. Other faces, endings or oxygen contents can give very different values."], "caution": "Some of these results are doubtful; see the notes after them.", "substrate": {"formula": "NiWO4", "space_group": "P2/c", "lattice_lengths_A": [4.557, 5.634, 4.89], "face": "(120)", "cells_in_the_ending": 1, "outer_planes_before_relaxing": "Ni, O₂ at 0.4 Å, WO at 1.4 Å, O₃ at 1.7 Å (the cut goes through a plane of O₄, and leaves it partly filled, with O₂)", "on_the_relaxed_bare_face": "each element's outermost atom lies at a depth of 0.0 Å for O, 0.6 Å for Ni and 1.3 Å for W", "hse06_gap_eV": 3.89, "r2scan_rvv10_gap_without_spin_orbit_coupling_eV": 2.11, "spin_orbit_coupling_included": false, "bare_ionisation_energy_eV": 8.19, "bare_electron_affinity_eV": 4.31}, "film": {"formula": "ZnSiN2", "space_group": "Pna2_1", "lattice_lengths_A": [5.229, 6.244, 5.019], "face": "(010)", "cells_in_the_ending": 1, "outer_planes_before_relaxing": "ZnSiN, N at 0.3 Å, ZnSiN at 1.7 Å, N at 1.9 Å", "on_the_relaxed_bare_face": "each element's outermost atom lies at a depth of 0.0 Å for N, 0.3 Å for Zn and 0.5 Å for Si", "note": "The lattice lengths are the unstrained crystal's, and the bare levels the strained film's.", "hse06_gap_eV": 4.88, "r2scan_rvv10_gap_without_spin_orbit_coupling_eV": 3.86, "spin_orbit_coupling_included": true, "bare_ionisation_energy_eV": 7.26, "bare_electron_affinity_eV": 2.38}, "fit": "2 cells of ZnSiN₂(010) on 1 of NiWO₄(120), with [001] along [001], in 52.4 Å² and 192 atoms; the film is strained by +2.5% and −2.6% in the plane and +0.0% along its normal", "values": {"valence_offset_eV": 1.45, "conduction_offset_eV": 2.44, "work_of_separation_J_per_m2": 1.6, "shortest_distance_across_A": 1.69, "interface_dipole_eV": 0.52, "alignment": "staggered (type II), with the lower conduction edge in NiWO₄ and the higher valence edge in ZnSiN₂"}, "standard_errors": {"work_of_separation_J_per_m2": 0.09, "valence_offset_eV": 0.62, "conduction_offset_eV": 0.62, "interface_dipole_eV": 0.62, "shortest_distance_across_A": 0.02}, "definitions": {"valence_offset_eV": "The film's valence edge less the substrate's.", "conduction_offset_eV": "The film's conduction edge less the substrate's.", "work_of_separation_J_per_m2": "The energy to part the interface into two relaxed slabs, with the film still strained.", "shortest_distance_across_A": "The shortest distance between an atom of the substrate and one of the film.", "interface_dipole_eV": "How far joining raises the film's levels against the substrate's, from where a common vacuum level puts them.", "standard_errors": "Rough allowances for tied endings, a field in a slab, charge in r²SCAN's bands or a semimetal's gap on the k-mesh. They aren't statistical, and leave out the method's own error."}, "search": ["the learned potential PET-MAD, with D3's dispersion, relaxed 32 placings of 2 pairs of endings, and has a work of separation of 1.39 J/m² for this one", "NiWO₄ ends, before relaxing and in one cell of its face, in Ni, O₂ at 0.4 Å, WO at 1.4 Å, O₃ at 1.7 Å (the cut goes through a plane of O₄, and leaves it partly filled, with O₂)", "ZnSiN₂ ends, before relaxing and in one cell of its face, in ZnSiN, N at 0.3 Å, ZnSiN at 1.7 Å, N at 1.9 Å", "the potential has no spin, and was given Mg in place of Ni"], "other_endings": ["in the same DFT with ZnSiN₂ ending in another arrangement of the same planes, which ranks 0.06 J/m² behind: valence offset +0.22 eV, conduction offset +1.21 eV, dipole −0.72 eV and work of separation 1.42 J/m², with a bare ionisation energy of 7.25 eV for ZnSiN₂ and Si–O nearest across (its joined cell's furthest atom, of O, moved 0.77 Å)", "another pair of endings ties with the first, in this ranking or in the potential's alone, so its values could have come first"], "bonding": "shortest distance across 1.69 Å (Si–O, the film's atom first); contacts within 1.17 times their covalent radii and 0.7 Å of both atoms' shortest: Si–O 3.8 per nm² at 1.69–1.74 Å, N–Ni 1.9 per nm² at 2.07 Å, N–W 1.9 per nm² at 2.13 Å, Zn–O 1.9 per nm² at 2.14 Å, Si–Ni 1.9 per nm² at 2.42 Å, Zn–Ni 1.9 per nm² at 2.52 Å", "magnetism": ["bulk NiWO₄ is antiferromagnetic, with 1.6 µB on Ni, which came lowest from 7 collinear starts in VASP's r²SCAN before it was relaxed, by 11 meV for each magnetic atom; longer and non-collinear orders weren't tried, and the real crystal's may differ", "in our DFT code's spheres, which differ from VASP's, its magnetic atoms nearest the interface have 1.5 µB on Ni, against 1.6 µB on Ni at the bare face; inside the slab they have 1.6 µB on Ni", "NiWO₄'s cells are counted as magnetic ones, and its slab's moments needn't cancel", "NiWO₄'s edges leave out spin–orbit coupling", "with spins started as in the bulk, the joined cell has 0.0 µB, and its parts 0.0"], "moments_of_the_structures_atoms_bohr_magnetons": [-1.59, -0.04, -0.05, -0.01, -0.03, 0.03, 0.02, -0.04, 0.0, 1.65, 0.02, -0.1, 0.02, -0.07, -1.64, 0.0, 0.02, -0.05, -0.07, 0.03, -0.0, -1.64, -0.05, 0.02, -0.03, 0.04, 1.63, -0.0, -0.02, 0.06, 0.05, -0.02, -0.0, 1.63, 0.06, -0.02, 0.02, -0.05, -1.62, 0.0, 0.02, -0.05, -0.06, 0.02, -0.0, -1.62, -0.05, 0.02, -0.02, 0.05, 1.62, 0.0, -0.02, 0.05, 0.05, -0.02, 0.0, 1.62, 0.06, -0.01, 0.02, -0.06, -1.63, -0.0, 0.02, -0.05, -0.06, 0.01, 0.0, -1.63, -0.05, 0.02, -0.02, 0.07, 1.63, 0.0, -0.04, 0.07, 0.04, -0.02, -0.0, 1.6, 0.09, -0.02, 0.04, -0.03, -1.6, -0.0, 0.03, -0.02, -0.03, 0.04, 0.0, -0.0, 0.02, 1.51, -0.0, -0.0, -0.0, -0.0, -0.0, 0.0, 0.0, -0.0, -0.0, 0.0, 0.0, 0.0, 0.0, -0.0, -0.0, 0.0, 0.0, 0.0, 0.0, 0.0, 0.0, 0.0, 0.0, -0.0, 0.0, 0.0, 0.0, 0.0, 0.0, 0.0, 0.0, 0.0, 0.0, 0.0, 0.0, 0.0, 0.0, 0.0, 0.0, -0.0, 0.0, 0.0, 0.0, 0.0, -0.0, 0.0, 0.0, 0.01, -0.0, 0.0, -0.0, -0.0, 0.0, -0.0, -0.0, 0.0, 0.0, 0.0, -0.0, -0.0, 0.0, 0.0, -0.0, 0.0, -0.0, -0.0, 0.0, 0.0, 0.0, -0.0, 0.0, 0.0, 0.0, 0.0, 0.0, 0.0, 0.0, -0.0, 0.0, 0.0, -0.0, -0.0, 0.0, 0.0, 0.0, -0.0, 0.0, 0.01, 0.0, 0.01, 0.0, 0.01, 0.06, -0.0, 0.0, 0.08], "structure": {"cell_A": [[4.89, 0.0, 0.0], [-0.04, 10.714, 0.0], [0.0, 0.0, 51.84]], "symbols": "Ni O O W O O O O W Ni O O O O Ni W O O O O W Ni O O O O Ni W O O O O W Ni O O O O Ni W O O O O W Ni O O O O Ni W O O O O W Ni O O O O Ni W O O O O W Ni O O O O Ni W O O O O W Ni O O O O Ni W O O O O W O O Ni N Zn Si N N Si Zn N N Zn Si N N Si Zn N N Zn Si N N Si Zn N N Zn Si N N Si Zn N N Zn Si N N Si Zn N N Zn Si N N Si Zn N N Zn Si N N Si Zn N N Zn Si N N Si Zn N N Zn Si N N Si Zn N N Zn Si N N Si Zn N N Zn Si N N Si Zn N N Zn Si N N Si Zn N", "substrate_atoms": 96, "positions_from_the_learned_potential_A": [[0.63, 6.97, 7.22], [4.35, 8.46, 6.77], [0.71, 5.12, 6.65], [1.45, 4.07, 7.9], [3.06, 4.76, 8.07], [1.53, 2.33, 7.61], [2.76, 10.48, 7.92], [2.13, 7.77, 8.2], [3.61, 9.0, 8.3], [1.27, 0.72, 8.86], [4.43, 1.65, 9.34], [4.68, 7.12, 9.12], [0.29, 9.59, 9.18], [0.57, 4.39, 9.44], [3.75, 5.43, 9.81], [1.25, 7.89, 10.15], [2.78, 8.95, 10.28], [2.01, 6.32, 10.54], [2.96, 3.68, 10.58], [2.14, 1.02, 10.7], [3.71, 2.07, 10.88], [1.26, 4.47, 11.39], [4.43, 5.59, 11.76], [4.61, 0.38, 11.77], [0.37, 2.72, 11.8], [0.45, 8.31, 11.69], [3.64, 9.37, 12.15], [1.25, 1.06, 12.66], [2.82, 2.13, 12.85], [1.98, 10.17, 13.0], [2.91, 7.6, 13.0], [2.11, 4.93, 13.15], [3.68, 6.0, 13.34], [1.22, 8.42, 13.75], [4.42, 9.46, 14.15], [4.56, 4.28, 14.18], [0.35, 6.65, 14.21], [0.49, 1.48, 14.24], [3.69, 2.51, 14.65], [1.23, 4.93, 15.06], [2.8, 6.01, 15.25], [2.0, 3.34, 15.39], [2.93, 0.76, 15.4], [2.09, 8.8, 15.54], [3.66, 9.88, 15.73], [1.24, 1.58, 16.15], [4.44, 2.62, 16.55], [4.54, 8.16, 16.58], [0.33, 10.53, 16.61], [0.47, 5.35, 16.64], [3.67, 6.39, 17.04], [1.21, 8.81, 17.46], [2.78, 9.88, 17.65], [1.98, 7.21, 17.79], [2.91, 4.64, 17.8], [2.11, 1.96, 17.94], [3.68, 3.04, 18.13], [1.22, 5.46, 18.54], [4.42, 6.5, 18.95], [4.56, 1.32, 18.98], [0.35, 3.69, 19.0], [0.45, 9.23, 19.04], [3.65, 10.26, 19.44], [1.23, 1.97, 19.85], [2.8, 3.05, 20.04], [2.0, 0.37, 20.18], [2.89, 8.51, 20.19], [2.09, 5.84, 20.33], [3.63, 6.9, 20.49], [1.21, 9.29, 20.98], [4.43, 10.41, 21.48], [4.53, 5.23, 21.43], [0.28, 7.57, 21.42], [0.48, 2.4, 21.45], [3.64, 3.51, 21.79], [1.19, 5.9, 22.33], [2.72, 7.0, 22.42], [1.99, 4.3, 22.68], [2.95, 1.74, 22.67], [2.09, 9.76, 22.85], [3.67, 0.13, 23.01], [1.18, 2.56, 23.36], [4.63, 3.57, 24.25], [4.58, 9.16, 23.97], [0.24, 0.86, 24.08], [0.46, 6.39, 23.84], [3.62, 7.35, 24.12], [1.29, 9.73, 24.81], [2.73, 0.26, 24.85], [2.16, 8.27, 25.2], [2.99, 5.66, 24.96], [3.01, 2.81, 26.21], [3.88, 4.36, 25.72], [0.69, 4.74, 26.45], [0.63, 10.23, 26.44], [4.09, 1.15, 25.94], [0.94, 4.7, 45.19], [0.16, 2.99, 44.86], [2.46, 4.43, 44.68], [3.14, 2.89, 44.76], [3.14, 5.58, 43.6], [2.65, 7.26, 43.43], [0.23, 5.47, 43.49], [0.92, 7.35, 43.26], [3.39, 2.57, 41.99], [2.69, 4.49, 41.83], [0.23, 2.68, 41.83], [0.68, 4.37, 41.69], [0.67, 7.05, 40.46], [0.22, 5.35, 40.31], [2.68, 7.18, 40.26], [3.39, 5.27, 40.14], [0.94, 4.66, 38.89], [0.25, 2.74, 38.75], [2.67, 4.58, 38.73], [3.13, 2.89, 38.56], [3.12, 5.56, 37.35], [2.66, 7.26, 37.18], [0.24, 5.42, 37.16], [0.93, 7.34, 37.01], [3.4, 2.59, 35.77], [2.69, 4.51, 35.63], [0.23, 2.67, 35.6], [0.68, 4.37, 35.44], [0.67, 7.05, 34.22], [0.22, 5.35, 34.06], [2.68, 7.19, 34.03], [3.39, 5.27, 33.89], [0.94, 4.65, 32.65], [0.25, 2.74, 32.5], [2.67, 4.58, 32.48], [3.12, 2.88, 32.34], [3.13, 5.56, 31.1], [2.66, 7.25, 30.95], [0.25, 5.41, 30.92], [0.93, 7.34, 30.81], [3.39, 2.63, 29.58], [2.7, 4.49, 29.35], [0.21, 2.67, 29.36], [0.71, 4.35, 29.22], [0.72, 7.03, 28.04], [0.23, 5.41, 27.92], [2.62, 6.96, 27.94], [3.44, 5.24, 27.64], [0.92, 10.06, 45.19], [0.14, 8.34, 44.86], [2.44, 9.79, 44.68], [3.12, 8.25, 44.76], [3.16, 0.22, 43.6], [2.67, 1.9, 43.43], [0.25, 0.11, 43.49], [0.94, 1.99, 43.26], [3.37, 7.93, 41.99], [2.67, 9.84, 41.83], [0.21, 8.03, 41.83], [0.66, 9.73, 41.69], [0.69, 1.69, 40.46], [0.2, 10.71, 40.31], [2.7, 1.83, 40.26], [3.37, 10.63, 40.14], [0.92, 10.01, 38.89], [0.23, 8.1, 38.75], [2.65, 9.93, 38.73], [3.11, 8.24, 38.56], [3.14, 0.21, 37.35], [2.68, 1.9, 37.18], [0.26, 0.06, 37.16], [0.96, 1.98, 37.01], [3.38, 7.95, 35.77], [2.67, 9.87, 35.63], [0.21, 8.03, 35.6], [0.66, 9.73, 35.44], [0.69, 1.69, 34.22], [0.2, 10.71, 34.06], [2.7, 1.83, 34.03], [3.37, 10.63, 33.89], [0.92, 10.01, 32.65], [0.23, 8.1, 32.51], [2.65, 9.94, 32.47], [3.11, 8.25, 32.33], [3.14, 0.2, 31.1], [2.67, 1.9, 30.96], [0.25, 0.06, 30.93], [0.94, 1.97, 30.78], [3.38, 7.93, 29.52], [2.66, 9.84, 29.28], [0.22, 8.0, 29.36], [0.67, 9.68, 29.23], [0.62, 1.68, 27.99], [0.13, 0.02, 28.01], [2.54, 1.78, 27.98], [3.38, 0.05, 27.7]], "relaxed_positions_A": [[0.63, 6.97, 7.22], [4.35, 8.46, 6.77], [0.71, 5.12, 6.65], [1.45, 4.07, 7.9], [3.06, 4.76, 8.07], [1.53, 2.33, 7.61], [2.76, 10.48, 7.92], [2.13, 7.77, 8.2], [3.61, 9.0, 8.3], [1.27, 0.72, 8.86], [4.43, 1.65, 9.34], [4.68, 7.12, 9.12], [0.29, 9.59, 9.18], [0.57, 4.39, 9.44], [3.75, 5.43, 9.81], [1.25, 7.89, 10.15], [2.78, 8.95, 10.28], [2.01, 6.32, 10.54], [2.96, 3.68, 10.58], [2.14, 1.02, 10.7], [3.71, 2.07, 10.88], [1.26, 4.47, 11.39], [4.43, 5.59, 11.76], [4.61, 0.38, 11.77], [0.37, 2.72, 11.8], [0.45, 8.31, 11.69], [3.64, 9.37, 12.15], [1.25, 1.06, 12.66], [2.82, 2.13, 12.85], [1.98, 10.17, 13.0], [2.91, 7.6, 13.0], [2.11, 4.93, 13.15], [3.68, 6.0, 13.34], [1.22, 8.42, 13.75], [4.42, 9.46, 14.15], [4.56, 4.28, 14.18], [0.35, 6.65, 14.21], [0.49, 1.48, 14.24], [3.69, 2.51, 14.65], [1.23, 4.93, 15.06], [2.8, 6.01, 15.25], [2.0, 3.34, 15.39], [2.93, 0.76, 15.4], [2.09, 8.8, 15.54], [3.66, 9.88, 15.73], [1.24, 1.58, 16.15], [4.44, 2.62, 16.55], [4.54, 8.16, 16.58], [0.33, 10.53, 16.61], [0.47, 5.35, 16.64], [3.67, 6.39, 17.04], [1.21, 8.81, 17.46], [2.78, 9.88, 17.65], [1.98, 7.21, 17.79], [2.91, 4.64, 17.8], [2.11, 1.96, 17.94], [3.68, 3.04, 18.13], [1.22, 5.46, 18.54], [4.42, 6.5, 18.95], [4.56, 1.32, 18.98], [0.35, 3.69, 19.0], [0.45, 9.23, 19.04], [3.65, 10.26, 19.44], [1.23, 1.97, 19.85], [2.8, 3.05, 20.04], [2.0, 0.37, 20.18], [2.89, 8.51, 20.19], [2.09, 5.84, 20.33], [3.65, 6.9, 20.52], [1.2, 9.33, 20.95], [4.43, 10.39, 21.42], [4.54, 5.22, 21.41], [0.32, 7.58, 21.39], [0.46, 2.41, 21.44], [3.67, 3.49, 21.9], [1.21, 5.89, 22.32], [2.76, 6.98, 22.43], [1.99, 4.27, 22.65], [2.91, 1.75, 22.61], [2.07, 9.78, 22.8], [3.67, 0.15, 22.96], [1.16, 2.56, 23.33], [4.59, 3.59, 24.1], [4.56, 9.14, 23.91], [0.26, 0.86, 23.97], [0.42, 6.38, 23.8], [3.64, 7.33, 24.19], [1.28, 9.72, 24.73], [2.77, 0.22, 24.8], [2.13, 8.24, 25.09], [2.94, 5.63, 24.88], [2.97, 2.76, 26.09], [3.84, 4.32, 25.65], [0.66, 4.68, 26.37], [0.64, 10.19, 26.38], [4.04, 1.09, 26.03], [0.93, 4.69, 45.16], [0.16, 2.98, 44.83], [2.46, 4.42, 44.65], [3.14, 2.88, 44.73], [3.13, 5.57, 43.57], [2.64, 7.25, 43.4], [0.23, 5.46, 43.46], [0.92, 7.34, 43.23], [3.38, 2.56, 41.97], [2.68, 4.48, 41.8], [0.22, 2.66, 41.81], [0.67, 4.36, 41.66], [0.66, 7.04, 40.43], [0.22, 5.34, 40.28], [2.67, 7.17, 40.24], [3.38, 5.26, 40.11], [0.94, 4.65, 38.87], [0.25, 2.73, 38.72], [2.66, 4.57, 38.7], [3.12, 2.88, 38.53], [3.11, 5.55, 37.32], [2.65, 7.25, 37.15], [0.24, 5.41, 37.13], [0.93, 7.33, 36.99], [3.39, 2.58, 35.74], [2.68, 4.5, 35.6], [0.23, 2.66, 35.58], [0.67, 4.36, 35.41], [0.66, 7.04, 34.2], [0.22, 5.34, 34.03], [2.67, 7.18, 34.01], [3.38, 5.26, 33.86], [0.94, 4.65, 32.62], [0.24, 2.73, 32.48], [2.66, 4.57, 32.45], [3.12, 2.88, 32.3], [3.12, 5.55, 31.07], [2.65, 7.24, 30.92], [0.25, 5.4, 30.89], [0.93, 7.33, 30.76], [3.38, 2.62, 29.53], [2.7, 4.49, 29.32], [0.2, 2.66, 29.31], [0.7, 4.33, 29.16], [0.7, 7.0, 27.98], [0.22, 5.37, 27.85], [2.63, 6.95, 27.89], [3.43, 5.19, 27.55], [0.91, 10.05, 45.16], [0.14, 8.33, 44.83], [2.44, 9.78, 44.65], [3.12, 8.24, 44.73], [3.15, 0.21, 43.57], [2.66, 1.89, 43.4], [0.25, 0.1, 43.46], [0.94, 1.98, 43.23], [3.36, 7.92, 41.97], [2.66, 9.83, 41.8], [0.2, 8.02, 41.81], [0.65, 9.72, 41.66], [0.68, 1.68, 40.43], [0.2, 10.7, 40.28], [2.69, 1.82, 40.24], [3.36, 10.62, 40.11], [0.92, 10.0, 38.87], [0.23, 8.09, 38.72], [2.64, 9.92, 38.7], [3.1, 8.23, 38.53], [3.13, 0.2, 37.32], [2.67, 1.89, 37.15], [0.26, 0.05, 37.13], [0.95, 1.97, 36.99], [3.37, 7.94, 35.74], [2.66, 9.86, 35.6], [0.21, 8.02, 35.58], [0.65, 9.72, 35.41], [0.68, 1.68, 34.2], [0.2, 10.7, 34.03], [2.69, 1.82, 34.01], [3.36, 10.62, 33.86], [0.92, 10.01, 32.62], [0.23, 8.09, 32.49], [2.64, 9.93, 32.45], [3.11, 8.24, 32.29], [3.13, 0.2, 31.07], [2.66, 1.89, 30.93], [0.25, 0.05, 30.91], [0.94, 1.97, 30.73], [3.38, 7.92, 29.48], [2.66, 9.83, 29.3], [0.22, 7.97, 29.32], [0.66, 9.67, 29.18], [0.6, 1.66, 27.94], [0.14, -0.01, 27.95], [2.53, 1.78, 27.93], [3.37, 0.0, 27.66]], "largest_force_eV_per_A": 0.06}, "notes_on_the_results": {"warnings": ["NiWO₄'s bare levels, and so the dipole, are those of its partly filled plane, and may be far from a real surface's. So may the line-up, where the crystals hardly bond.", "The joined cell has rearranged, moving an atom of O in NiWO₄ by 2.6 Å, and another search could end elsewhere.", "The crystals have begun to react or mix, and the values include that. These atoms have lost at least half of their shortest bonds to their own crystal, and are bonded to the other: 1 O of NiWO₄ (from Ni to Si)."]}, "run_times": ["structure search with the learned potential PET-MAD and D3 (192 atoms): 527 s on 16 vCPUs (AMD EPYC).", "r²SCAN+rVV10 potentials and edges of a bulk crystal in our DFT code, 2 runs (16 to 24 atoms): 5 to 18 s each on 16 vCPUs (AMD EPYC).", "HSE06 band edges of a bulk crystal in our DFT code (24 atoms): 15 s on 60 vCPUs (AMD EPYC).", "HSE06 band edges of a bulk crystal in our DFT code (16 atoms): 12 s on 16 vCPUs (Intel Xeon).", "r²SCAN+rVV10 relaxation of a slab in our DFT code, 5 runs (96 to 192 atoms): 57 to 2,805 s each on 16 vCPUs (Intel Xeon).", "r²SCAN+rVV10 single point of a slab in our DFT code, 5 runs (96 to 192 atoms): 33 to 1,091 s each on 16 vCPUs (Intel Xeon)."]}